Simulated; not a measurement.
{"formula": "Ta4CoP", "space_group": "I422", "property": "plasma frequency and Fermi velocity", "method": {"name": "r²SCAN", "program": "The DFT code and BoltzTraP2 26.3.1", "known_error": "In our tests on 28 metals, its plasma frequencies missed the measured ones by 13% in the median and were mostly too high, most of all in the magnets Fe and FeSn, at 1.7 and 2.6 times the measured."}, "notes": ["BoltzTraP2 interpolated the bands from 511 irreducible k-points. The sums over the Fermi surface are at 300 K, without spin–orbit coupling. The plasma frequency is Drude's, unscreened. All electrons are taken to have one mean free path λ, which isn't calculated. Correlations that make electrons heavier are left out."], "structure": {"cell": {"a": 6.112, "c": 4.93}, "sites": [["Ta", "8j", 0.161, 0.661, 0.25], ["Co", "2a", 0, 0, 0], ["P", "2b", 0, 0, 0.5]], "relaxed_in": "r²SCAN", "starting_structure": "a guess, made by putting other elements into another crystal's structure, and relaxing or resizing it with learned potentials"}, "values": {"plasma_frequency_eV": 1.69, "rms_fermi_velocity_1e5_m_per_s": 2.44, "resistivity_times_mean_free_path_1e-16_ohm_m2": 47.7, "lowest_plasma_frequency_eV": 1.55, "highest_plasma_frequency_eV": 1.93, "resistivity_times_mean_free_path_along_best_axis_1e-16_ohm_m2": 40.8, "resistivity_times_mean_free_path_along_worst_axis_1e-16_ohm_m2": 52.2}, "ground_state": {"method": "r²SCAN", "program": "dft", "energy_above_hull_meV_per_atom": 0, "magnetic_order": "none"}, "notes_on_the_results": {"notes": ["The plasma frequency is 1.55 eV in the ab plane and 1.93 along c, with a root mean square of 1.69. On their own k-mesh, these sums have 0.28 states per eV and atom at the Fermi level.", "The resistivity times λ is 52.2 × 10⁻¹⁶ Ω m² in the ab plane and 40.8 along c, with a harmonic mean of 47.7."]}, "run_times": {"this_property": ["r²SCAN single point with band energies, 4 runs (6 atoms, 8×8×8 k-mesh): from 12 s (bands at 84 k-points) to 35 s (bands at 320 k-points) on 4 vCPUs (AMD EPYC), summing to 87 s.", "r²SCAN single point with band energies (6 atoms, 8×8×8 k-mesh, bands at 511 k-points): 10 s on 16 vCPUs (AMD EPYC).", "BoltzTraP2, band interpolation and Boltzmann transport, 3 runs (6 atoms, 4 bands): from 3 s (84 irreducible k-points) to 5 s (511 irreducible k-points) on 4 vCPUs (AMD EPYC), summing to 12 s.", "Together these used 9.3 vCPU-minutes."]}}